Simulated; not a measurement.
{"series": "Adsorption of MoF6 on monoclinic HfO₂(001)", "what_changes": "how the surface is ended", "about": "These values are gathered from the members' own records, and the series may have further members that aren't given here. A pair of members is compared in the methods that have both. The methods disagree on it if two put it in opposite orders, each by more than any stated margin, and it's otherwise too close to tell if one is within that margin. Signs are counted likewise. A percentage is null where the mean size is within the margin. Agreement between methods doesn't show that they're right.", "quantities": [{"quantity": "adsorption energy, in eV", "methods_and_checks": ["Plane-wave PAW DFT, with one adsorbate in a periodic slab's cell. A learned potential proposed the poses, r²SCAN+rVV10 relaxed the best, and the other functionals took its lowest structure, which they relaxed again on metals and left as it was elsewhere, so another form may be lower in them. Each value is for the lowest structure found in which the adsorbate stays whole, counted from the clean slab and the free adsorbate, and is negative for binding. A member that reacted in every start, or in effect in its lowest structure, is missing. Reactions weren't searched for and no barrier was calculated, so a member with no remark on a lower product may be only metastable too. Members can also differ in their cell, as each one's coverage shows, and unlike surfaces in their slab's thickness and in how fully they're ended."], "members": [{"member": "bare monoclinic HfO₂(001)", "note": "0.9 per nm²; Mo bonded to the surface's O at 1.79 Å, with 1 Mo–F bond much stretched, with 1 Hf–O bond of the slab opened; counted from a metastable form of the clean slab; the search also met a lower product of a reaction, at -5.73 eV in r²SCAN+rVV10; its class is unchecked against measurements; its own record has a doubt", "r²SCAN+rVV10": -3.1, "rev-vdW-DF2": -2.37, "RPBE-D3": -1.82, "HSE06-D3": -2.93, "ωB97M-V": -3.19}, {"member": "fluorinated monoclinic HfO₂(001), with 7.6 bridging F per nm²", "note": "0.9 per nm²; Mo bonded to the surface's O at 1.84 Å, with 1 Mo–F bond much stretched; counted from a metastable form of the clean slab; the search also met a lower product of a reaction, at -1.95 eV in r²SCAN+rVV10; its class is unchecked against measurements; its own record has a doubt", "r²SCAN+rVV10": -1.65, "rev-vdW-DF2": -1.01, "RPBE-D3": -0.46, "HSE06-D3": -1.36, "ωB97M-V": -1.69}, {"member": "aminated monoclinic HfO₂(001), with 3.8 bridging NH₂ and 3.8 bridging OH per nm²", "note": "0.9 per nm²; Mo bonded to the surface's O at 1.87 Å, hydrogen-bonded; counted from a metastable form of the clean slab; the search also met a lower product of a reaction, at -2.68 eV in r²SCAN+rVV10; its class is unchecked against measurements", "r²SCAN+rVV10": -1.45, "rev-vdW-DF2": -0.88, "RPBE-D3": -0.54, "HSE06-D3": -1.27, "ωB97M-V": -1.39}, {"member": "hydroxylated monoclinic HfO₂(001), with 7.6 bridging OH per nm²", "note": "0.9 per nm²; Mo bonded to the surface's O at 1.88 Å, hydrogen-bonded; the search also met a lower product of a reaction, at -2.99 eV in r²SCAN+rVV10; its class is unchecked against measurements", "r²SCAN+rVV10": -1.66, "rev-vdW-DF2": -1.13, "RPBE-D3": -0.74, "HSE06-D3": -1.53, "ωB97M-V": -1.63}], "agreement": {"margin": 0.05, "all methods": {"on_each_member's_sign": {"agree": 4, "disagree": 0}, "on_each_pair's_order": {"agree": 4, "disagree": 2}}, "rev-vdW-DF2 against r²SCAN+rVV10": {"on_each_member's_sign": {"agree": 4, "disagree": 0}, "on_each_pair's_order": {"agree": 5, "disagree": 0, "too_close_to_tell": 1}, "mean_difference": 0.617, "mean_absolute_difference_as_percent_of_the_mean_size": 31.4, "mean_absolute_difference_in_changes_between_members_as_percent_of_their_mean_size": 13.5}, "RPBE-D3 against r²SCAN+rVV10": {"on_each_member's_sign": {"agree": 4, "disagree": 0}, "on_each_pair's_order": {"agree": 4, "disagree": 1, "too_close_to_tell": 1}, "mean_difference": 1.07, "mean_absolute_difference_as_percent_of_the_mean_size": 54.7, "mean_absolute_difference_in_changes_between_members_as_percent_of_their_mean_size": 27.8}, "HSE06-D3 against r²SCAN+rVV10": {"on_each_member's_sign": {"agree": 4, "disagree": 0}, "on_each_pair's_order": {"agree": 5, "disagree": 0, "too_close_to_tell": 1}, "mean_difference": 0.192, "mean_absolute_difference_as_percent_of_the_mean_size": 9.8, "mean_absolute_difference_in_changes_between_members_as_percent_of_their_mean_size": 9.9}, "ωB97M-V against r²SCAN+rVV10": {"on_each_member's_sign": {"agree": 4, "disagree": 0}, "on_each_pair's_order": {"agree": 5, "disagree": 0, "too_close_to_tell": 1}, "mean_difference": -0.01, "mean_absolute_difference_as_percent_of_the_mean_size": 2.8, "mean_absolute_difference_in_changes_between_members_as_percent_of_their_mean_size": 10.5}}}]}